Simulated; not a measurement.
{"formula": "TaRuSe4", "space_group": "Pmn2_1", "property": "orbital make-up of the electronic states", "method": {"name": "r²SCAN+rVV10, with Löwdin's projections of the states", "program": "our DFT code", "known_error": "In our tests on 61 crystals, our DFT code and VASP agreed within 0.05 eV on a centre and 1 point on a share nine times in ten, but another choice of orbitals often changes a share by 10 to 60% of itself, and typically moves a centre by 0.1 eV, or by 0.3 for an early metal's d and 0.7 for a metal's p."}, "notes": ["Our DFT code projects the states on free atoms' orbitals, made orthogonal by Löwdin's method, and our own script averages over energy, so counts and shares are approximate.", "A shell's centre is the mean energy of the middle 80% of its filled states, over all its element's atoms, and its marks are the means around their 10% and 90% points. Its count includes its share of the bonds, so a formally empty shell has one too.", "Energies are from the Fermi level, and states are counted down to −12 eV, or −17 for Ta 5d and Se 4p. A shell may have gaps between its marks, so its centre is a mean and needn't be a level. Weight in a distant band can pull a mark far out, and the centre too.", "Densities of states are of both spins, and are converged to about 5%, except beside narrow peaks and in dips. Those at the Fermi level are averaged over about 0.1 eV, so beside a steep edge they take in its tail.", "The rest of the states lies in shells that aren't named, such as most elements' outer s, or in no orbital, as between the atoms. Most metals' empty p shells aren't projected on, so their neighbours' counts and shares take in part of that weight.", "These states are calculated without spin–orbit coupling, which would split Se 4p and Ta 5d.", "The remaining notes are on the crystal's structure and ground state.", "The magnetic orders were compared without spin–orbit coupling, which is strong on Ru, and can change which is lowest.", "r²SCAN+rVV10 can give a metal moments that are too large, or that the real one lacks, and can choose the wrong order."], "caution": "The crystal's structure or ground state is in some doubt; see the notes after the results.", "structure": {"cell": {"a": 3.462, "b": 11.839, "c": 12.611}, "sites": [["Ru", "2a", 0, 0.0384, 0], ["Ru", "2a", 0, 0.2494, 0.4892], ["Ta", "2a", 0, 0.5517, 0.9972], ["Ta", "2a", 0, 0.7623, 0.4937], ["Se", "2a", 0, 0.0637, 0.3899], ["Se", "2a", 0, 0.184, 0.8546], ["Se", "2a", 0, 0.3504, 0.1074], ["Se", "2a", 0, 0.3939, 0.6361], ["Se", "2a", 0, 0.5609, 0.3848], ["Se", "2a", 0, 0.6951, 0.8541], ["Se", "2a", 0, 0.8529, 0.0991], ["Se", "2a", 0, 0.9072, 0.6354]], "relaxed_in": "r²SCAN+rVV10", "starting_structure": "a guess, made by putting other elements into another crystal's structure, and relaxing or resizing it with learned potentials"}, "values": {"filled_shells": {"Ru 4d": {"electrons_per_atom": 6.9, "centre_eV": -2.94, "lower_mark_eV": -5.3, "upper_mark_eV": -1.0}, "Ta 5d": {"electrons_per_atom": 3.8, "centre_eV": null, "lower_mark_eV": null, "upper_mark_eV": -1.1}, "Se 4p": {"electrons_per_atom": 4.3, "centre_eV": -3.32, "lower_mark_eV": -5.6, "upper_mark_eV": -1.1}}, "states_at_the_fermi_level_per_eV_per_atom": 0.23, "mean_states_per_eV_per_atom_in_ranges_from_the_fermi_level": {"−1.5 to 0 eV": 0.62, "−0.3 to 0 eV": 0.18, "0 to 0.3 eV": 0.5, "0 to 1.5 eV": 0.23}, "shares_at_the_fermi_level_percent": {"Se 4p": 67, "Ru 4d": 18, "Ta 5d": 13, "the rest": 3}, "states_at_the_fermi_level_per_eV_per_atom_of_its_element": {"Ru 4d": 0.24, "Ta 5d": 0.18, "Se 4p": 0.23}}, "ground_state": {"method": "r²SCAN+rVV10", "program": "our DFT code", "energy_above_hull_meV_per_atom": 27, "magnetic_order": "ferrimagnetic", "kind_of_order_is_decided_in_this_method": false}, "notes_on_the_results": {"notes": ["Part of Ta 5d lies far down, among the s bands, which pull its lower mark down to −9.2 eV, and can pull its centre too, which comes out at −3.39 eV, so neither is given as a value.", "Within 1.5 eV of the Fermi level the density of states, per eV and atom and averaged over about 0.1 eV, is highest (1.23) at −1.35 eV. Within 1.5 eV of the Fermi level it is lowest (0.10) at +0.55 eV.", "The remaining notes are on the crystal's structure and ground state.", "The magnetic order is undecided, since the lowest states are too close to rank with confidence. Its opposed Ru moments are equal, as in an antiferromagnet, and it counts as ferrimagnetic only because no symmetry relates their sites.", "Spin–orbit coupling takes the ground state's density of states at the Fermi level from 0.23 to 0.15 per eV per atom."]}, "run_times": {"this_property": ["Our DFT code, r²SCAN+rVV10 single point with density of states (24 atoms, 90 k-points, 684-point k-mesh for the density of states, spin-polarised): 15 min on 16 vCPUs (AMD EPYC)."]}}